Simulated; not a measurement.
{"material": "Fm-3m Cu(100) on Ia-3 Y₂O₃(110)", "family": "metals on semiconductors and insulators", "design": {"substrate": "Y2O3", "film": "Cu", "fit": 1}, "method": "One abrupt interface between two stoichiometric slabs in vacuum, at 0 K, with the film strained to the substrate. Indices are on the axes of each space group's standard setting. Each crystal was relaxed beforehand in r²SCAN+rVV10 in VASP. The learned potential PET-MAD ranked its faces and endings, and with D3 chose the arrangement, and but for magnetic metals and some other magnets set the film's thinning and inner displacements and each slab's far face, which DFT holds as they are. r²SCAN+rVV10 in our DFT code (PAW, 480 eV, dipole correction) relaxed up to 6 Å on each side of the interface, and the same atoms of each slab alone, for up to three pairs of endings. The values are those of the pair with the highest work of separation less the cost of its two cuts, which is the potential's less what the bare slabs gain in DFT. Band edges are those of the unstrained bulk crystals in HSE06, plus any spin–orbit shift from r²SCAN in VASP, lined up by the atoms' potentials in each slab's middle, and followed to the interface along any field there.", "check_against_measurements": {"summary": "The barriers were compared with published measurements on 249 pairs, whatever face was measured and with a pair's two barriers related by its measured gap, and were 0.45 eV off for electrons and 0.53 for holes (root mean square), with the largest misses on wide gaps. Their differences between two substrates under one metal beat predicting none, though for electrons only narrowly without the gaps of over 5 eV, but those between two metals on one substrate didn't: they were 0.44 eV off against 0.38, though 70% of those measured at 0.2 eV or more had the right sign. The works were compared with those of 62 pairs, mostly from liquid drops on ceramics or glass and then raised by 28% (the median by which the solid metals' calculated surface energies exceed their liquids' measured surface tensions), and were 0.76 J/m² too high on average, most of all on nitrides, SiC and diamond, and their differences were worse than predicting none (1.04 against 0.54 J/m²). The dipole is unchecked. Where two metals' barriers were calculated to differ by 0.65 eV or more, the measured difference was typically a third of that, so a ranking of metals is the calculation's, and may not hold in real contacts. The 25 electron barriers that were calculated at 0.6 eV or less, with 1.5 eV or more for holes, were 0.5 eV too low on average. About a fifth of the library was added after this comparison: most of its magnets, ordered alloys and semimetals, every crystal of over 24 atoms, and those with Pr, Nd or a noble gas. Eleven electron barriers with those metals, seven of them Cr's, were then 0.77 eV off, or 0.43 without Cr on BN, which was 2.2 eV too low. Three more were stopped unfinished.", "properties": {"electron barrier": {"bar": "missed, with an error in a change of substrate of 0.63 eV, against a bar of 0.40 and 1.31 for predicting no change", "least_change_taken_as_resolved": "0.65 eV"}, "hole barrier": {"bar": "missed, with an error in a change of substrate of 0.80 eV, against a bar of 0.40 and 1.71 for predicting no change", "least_change_taken_as_resolved": "0.8 eV"}}, "failed": {"a barrier's change between two metals on one substrate": "an error of 0.44 eV, against a bar of 0.40 and 0.38 for predicting no change", "work of separation": "an error in a change of 1.04 J/m², against a bar of 0.45 and 0.54 for predicting no change"}}, "warnings": ["Only those faces of Y₂O₃ that have small cells were tried, so it may have one of lower energy.", "Nothing tests how far the two crystals would react in time, or whether this interface could be grown. Other faces, endings or oxygen contents can give very different values."], "caution": "Some of these results are doubtful; see the notes after them.", "substrate": {"formula": "Y2O3", "space_group": "Ia-3", "lattice_lengths_A": [10.585, 10.585, 10.585], "face": "(110)", "cells_in_the_ending": 1, "outer_planes_before_relaxing": "Y₃O₃, YO₃ at 0.4 Å, YO₃ at 1.9 Å, Y₃O₂ at 2.2 Å", "on_the_relaxed_bare_face": "each element's outermost atom lies at a depth of 0.0 Å for O and 0.1 Å for Y", "hse06_gap_eV": 5.68, "r2scan_rvv10_gap_without_spin_orbit_coupling_eV": 4.61, "spin_orbit_coupling_included": true, "bare_ionisation_energy_eV": 5.92, "bare_electron_affinity_eV": 0.24}, "film": {"formula": "Cu", "space_group": "Fm-3m", "lattice_lengths_A": [3.569, 3.569, 3.569], "face": "(100)", "cells_in_the_ending": 1, "outer_planes_before_relaxing": "Cu, Cu at 1.8 Å", "note": "The lattice lengths are the unstrained crystal's, and the bare levels the strained film's.", "bare_work_function_eV": 4.64}, "fit": "12 cells of Cu(100) on 1 of Y₂O₃(110), with [05-1] along [1-1-1], in 79.2 Å² and 184 atoms; the film is strained by +4.9% and −1.1% in the plane and −2.7% along its normal", "values": {"electron_barrier_eV": 2.12, "hole_barrier_eV": 3.56, "work_of_separation_J_per_m2": 1.21, "shortest_distance_across_A": 2.0, "interface_dipole_eV": 2.29}, "standard_errors": {"work_of_separation_J_per_m2": 0.01, "electron_barrier_eV": 0.02, "hole_barrier_eV": 0.02, "interface_dipole_eV": 0.11, "shortest_distance_across_A": 0.03}, "definitions": {"electron_barrier_eV": "The substrate's conduction edge less the Fermi level.", "hole_barrier_eV": "The Fermi level less the substrate's valence edge.", "work_of_separation_J_per_m2": "The energy to part the interface into two relaxed slabs, with the film still strained.", "shortest_distance_across_A": "The shortest distance between an atom of the substrate and one of the film.", "interface_dipole_eV": "How far joining raises the film's levels against the substrate's, from where a common vacuum level puts them.", "standard_errors": "Rough allowances for tied endings, a field in a slab, charge in r²SCAN's bands or a semimetal's gap on the k-mesh. They aren't statistical, and leave out the method's own error."}, "search": ["the learned potential PET-MAD, with D3's dispersion, relaxed 32 placings of 2 pairs of endings, and has a work of separation of 1.42 J/m² for this one", "Y₂O₃ ends, before relaxing and in one cell of its face, in Y₃O₃, YO₃ at 0.4 Å, YO₃ at 1.9 Å, Y₃O₂ at 2.2 Å"], "other_endings": ["in the same DFT with Y₂O₃ ending in YO₃, Y₃O₂ at 0.4 Å, O at 0.6 Å, Y₃O₃ at 2.1 Å, which ranks 0.03 J/m² behind: electron barrier 2.16 eV, hole barrier 3.52 eV, dipole +2.06 eV and work of separation 1.18 J/m², with a bare ionisation energy of 6.10 eV for Y₂O₃ and Cu–O nearest across (its joined cell's furthest atom, of Cu, moved 0.64 Å)", "another pair of endings ties with the first, in this ranking or in the potential's alone, so its values could have come first"], "bonding": "shortest distance across 2.00 Å (Cu–O, the film's atom first); contacts within 1.17 times their covalent radii and 0.7 Å of both atoms' shortest: Cu–O 6.3 per nm² at 2.00–2.11 Å, Cu–Y 8.8 per nm² at 2.80–3.22 Å", "structure": {"cell_A": [[9.167, 0.0, 0.0], [-3.056, 8.643, 0.0], [0.0, 0.0, 43.2]], "symbols": "O Y O O Y Y O O Y O Y O O O Y Y O O O Y O Y O O Y Y O O Y O Y O O O Y Y O O O Y O Y O O Y Y O O Y O Y O O O Y Y O O O Y O Y O O Y Y O O Y O Y O O O Y Y O O O Y O Y O O Y Y O O Y O Y O O O Y Y O O O Y Cu Cu Cu Cu Cu Cu Cu Cu Cu Cu Cu Cu Cu Cu Cu Cu Cu Cu Cu Cu Cu Cu Cu Cu Cu Cu Cu Cu Cu Cu Cu Cu Cu Cu Cu Cu Cu Cu Cu Cu Cu Cu Cu Cu Cu Cu Cu Cu Cu Cu Cu Cu Cu Cu Cu Cu Cu Cu Cu Cu Cu Cu Cu Cu Cu Cu Cu Cu Cu Cu Cu Cu Cu Cu Cu Cu Cu Cu Cu Cu Cu Cu Cu Cu", "substrate_atoms": 100, "positions_from_the_learned_potential_A": [[0.86, 4.26, 6.83], [4.31, 0.22, 7.01], [3.83, 2.34, 6.89], [6.65, 5.92, 7.04], [1.54, 2.23, 7.19], [4.61, 6.53, 7.22], [2.45, 6.98, 7.09], [-0.66, 1.96, 7.4], [-1.24, 4.17, 7.37], [2.27, 0.02, 7.43], [1.72, 5.35, 8.54], [5.25, 7.83, 8.77], [5.25, 0.82, 8.83], [4.04, 5.23, 8.81], [4.41, 3.0, 8.92], [-1.72, 7.27, 8.85], [6.6, 3.38, 9.07], [2.09, 3.11, 9.11], [-0.47, 5.4, 9.07], [7.48, 1.26, 9.17], [-0.73, 8.54, 10.48], [4.38, 6.63, 10.6], [2.06, 6.44, 10.56], [-0.46, 2.31, 10.75], [-1.51, 4.33, 10.82], [4.58, 0.0, 10.83], [6.59, 6.34, 10.88], [4.05, 2.21, 11.05], [1.74, 2.03, 11.05], [6.85, 0.08, 11.14], [-1.33, 7.42, 12.44], [6.58, 3.24, 12.52], [4.05, 5.59, 12.53], [-0.47, 5.26, 12.6], [1.73, 5.68, 12.68], [7.84, 1.36, 12.68], [2.06, 3.47, 12.77], [0.86, 7.84, 12.84], [0.86, 0.81, 12.85], [4.38, 3.38, 12.93], [3.92, 8.64, 14.24], [7.44, 4.46, 14.31], [-2.33, 6.71, 14.32], [3.78, 1.84, 14.47], [4.58, 6.48, 14.56], [1.53, 2.16, 14.56], [-0.73, 2.48, 14.64], [2.33, 6.25, 14.79], [1.73, 8.5, 14.8], [5.25, 4.33, 14.88], [7.84, 0.94, 16.18], [2.19, 3.52, 16.26], [-0.86, 5.12, 16.27], [0.99, 0.85, 16.34], [-1.73, 7.28, 16.43], [4.38, 2.96, 16.43], [0.47, 7.7, 16.51], [5.12, 7.38, 16.58], [5.64, 1.08, 16.59], [1.33, 5.54, 16.67], [5.38, 4.23, 17.98], [1.33, 2.3, 18.06], [8.17, 2.12, 18.06], [2.58, 6.62, 18.22], [4.58, 0.0, 18.3], [-1.53, 4.32, 18.3], [3.53, 2.02, 18.38], [-2.06, 6.52, 18.54], [4.78, 6.34, 18.54], [0.73, 4.41, 18.62], [4.79, 3.11, 19.91], [0.47, 7.55, 20.02], [0.99, 1.26, 20.02], [5.63, 0.93, 20.11], [7.83, 1.36, 20.14], [1.73, 5.67, 20.17], [5.11, 7.78, 20.25], [6.98, 3.54, 20.34], [3.9, 5.12, 20.34], [-1.74, 7.71, 20.36], [0.88, 4.33, 21.8], [4.38, 0.11, 21.81], [3.76, 2.37, 21.76], [6.84, 6.17, 21.94], [1.51, 2.17, 22.05], [4.56, 6.46, 22.09], [2.32, 6.79, 22.15], [8.44, 1.96, 22.24], [-1.34, 4.2, 22.34], [2.2, 0.03, 22.36], [1.72, 5.25, 23.68], [5.3, 7.91, 23.57], [5.2, 0.82, 23.8], [4.0, 5.12, 23.82], [4.38, 2.95, 23.78], [-1.77, 7.35, 23.75], [6.57, 3.29, 23.9], [2.1, 3.03, 24.08], [-0.49, 5.56, 24.06], [7.35, 1.14, 23.93], [4.3, 4.71, 36.37], [4.56, 2.91, 34.7], [4.3, 4.71, 32.97], [4.56, 2.91, 31.27], [4.31, 4.65, 29.54], [4.56, 2.96, 27.46], [4.31, 5.11, 25.83], [6.34, 3.27, 36.37], [6.59, 1.47, 34.7], [6.34, 3.27, 32.97], [6.6, 1.47, 31.27], [6.3, 3.26, 29.52], [6.49, 1.52, 27.75], [6.55, 3.41, 25.9], [8.38, 1.83, 36.37], [8.63, 0.03, 34.7], [8.38, 1.83, 32.97], [8.63, 0.03, 31.27], [8.35, 1.85, 29.55], [8.62, 0.0, 27.97], [8.45, 1.81, 26.4], [0.74, 3.99, 36.37], [0.99, 2.19, 34.7], [0.74, 3.99, 32.97], [0.99, 2.19, 31.27], [0.75, 3.99, 29.58], [1.06, 2.22, 27.93], [0.69, 3.95, 26.23], [2.77, 2.55, 36.37], [3.03, 0.75, 34.7], [2.78, 2.55, 32.97], [3.03, 0.75, 31.27], [2.83, 2.58, 29.56], [3.13, 0.88, 27.77], [2.53, 2.38, 25.91], [4.81, 1.11, 36.37], [2.01, 7.95, 34.7], [4.81, 1.11, 32.97], [2.01, 7.95, 31.27], [4.82, 1.17, 29.56], [2.0, 8.03, 27.91], [4.78, 0.83, 25.84], [3.79, 8.31, 36.37], [4.05, 6.51, 34.7], [3.79, 8.31, 32.97], [4.05, 6.51, 31.27], [3.78, 8.32, 29.58], [4.07, 6.43, 27.92], [3.82, 8.2, 26.33], [5.83, 6.87, 36.37], [6.08, 5.07, 34.7], [5.83, 6.87, 32.97], [6.09, 5.07, 31.27], [5.82, 6.83, 29.6], [6.07, 5.02, 27.72], [5.89, 6.95, 26.24], [1.25, 0.39, 36.37], [-1.56, 7.23, 34.7], [1.25, 0.39, 32.97], [-1.55, 7.23, 31.27], [1.28, 0.39, 29.56], [-1.56, 7.15, 27.92], [1.22, 0.33, 26.31], [0.23, 7.59, 36.37], [0.48, 5.79, 34.7], [0.23, 7.59, 32.97], [0.48, 5.79, 31.27], [0.23, 7.62, 29.56], [0.45, 5.75, 27.91], [0.18, 7.6, 26.25], [2.26, 6.15, 36.37], [2.52, 4.35, 34.7], [2.27, 6.15, 32.97], [2.52, 4.35, 31.27], [2.27, 6.13, 29.56], [2.57, 4.31, 27.77], [2.2, 6.24, 26.35], [-1.3, 5.43, 36.37], [-1.05, 3.63, 34.7], [-1.3, 5.43, 32.97], [-1.04, 3.63, 31.27], [-1.33, 5.4, 29.6], [-1.09, 3.68, 27.86], [-1.18, 5.5, 25.99]], "relaxed_positions_A": [[0.86, 4.26, 6.83], [4.31, 0.22, 7.01], [3.83, 2.34, 6.89], [6.65, 5.92, 7.04], [1.54, 2.23, 7.19], [4.61, 6.53, 7.22], [2.45, 6.98, 7.09], [-0.66, 1.96, 7.4], [-1.24, 4.17, 7.37], [2.27, 0.02, 7.43], [1.72, 5.35, 8.54], [5.25, 7.83, 8.77], [5.25, 0.82, 8.83], [4.04, 5.23, 8.81], [4.41, 3.0, 8.92], [-1.72, 7.27, 8.85], [6.6, 3.38, 9.07], [2.09, 3.11, 9.11], [-0.47, 5.4, 9.07], [7.48, 1.26, 9.17], [-0.73, 8.54, 10.48], [4.38, 6.63, 10.6], [2.06, 6.44, 10.56], [-0.46, 2.31, 10.75], [-1.51, 4.33, 10.82], [4.58, 0.0, 10.83], [6.59, 6.34, 10.88], [4.05, 2.21, 11.05], [1.74, 2.03, 11.05], [6.85, 0.08, 11.14], [-1.33, 7.42, 12.44], [6.58, 3.24, 12.52], [4.05, 5.59, 12.53], [-0.47, 5.26, 12.6], [1.73, 5.68, 12.68], [7.84, 1.36, 12.68], [2.06, 3.47, 12.77], [0.86, 7.84, 12.84], [0.86, 0.81, 12.85], [4.38, 3.38, 12.93], [3.92, 8.64, 14.24], [7.44, 4.46, 14.31], [-2.33, 6.71, 14.32], [3.78, 1.84, 14.47], [4.58, 6.48, 14.56], [1.53, 2.16, 14.56], [-0.73, 2.48, 14.64], [2.33, 6.25, 14.79], [1.73, 8.5, 14.8], [5.25, 4.33, 14.88], [7.84, 0.94, 16.18], [2.19, 3.52, 16.26], [-0.86, 5.12, 16.27], [0.99, 0.85, 16.34], [-1.73, 7.28, 16.43], [4.38, 2.96, 16.43], [0.47, 7.7, 16.51], [5.12, 7.38, 16.58], [5.64, 1.08, 16.59], [1.33, 5.54, 16.67], [5.38, 4.23, 17.98], [1.33, 2.3, 18.06], [8.17, 2.12, 18.06], [2.58, 6.62, 18.22], [4.58, 0.0, 18.3], [-1.53, 4.32, 18.3], [3.53, 2.02, 18.38], [-2.06, 6.52, 18.54], [4.78, 6.34, 18.54], [0.73, 4.41, 18.62], [4.79, 3.1, 19.91], [0.47, 7.56, 20.01], [0.99, 1.27, 20.02], [5.64, 0.93, 20.1], [7.83, 1.36, 20.15], [1.73, 5.68, 20.17], [5.11, 7.79, 20.23], [6.98, 3.54, 20.34], [3.9, 5.12, 20.32], [-1.75, 7.71, 20.38], [0.89, 4.33, 21.79], [4.38, 0.11, 21.81], [3.76, 2.37, 21.75], [6.84, 6.16, 21.93], [1.51, 2.16, 22.06], [4.56, 6.46, 22.08], [2.32, 6.79, 22.13], [8.44, 1.98, 22.24], [-1.33, 4.2, 22.35], [2.2, 0.02, 22.35], [1.73, 5.25, 23.67], [5.32, 7.94, 23.5], [5.2, 0.83, 23.79], [4.01, 5.12, 23.81], [4.38, 2.95, 23.78], [-1.77, 7.34, 23.75], [6.57, 3.29, 23.9], [2.11, 3.03, 24.06], [-0.48, 5.56, 24.04], [7.35, 1.14, 23.94], [4.31, 4.73, 36.45], [4.57, 2.93, 34.78], [4.32, 4.73, 33.05], [4.57, 2.93, 31.35], [4.32, 4.67, 29.58], [4.56, 2.97, 27.43], [4.33, 5.16, 25.82], [6.35, 3.29, 36.45], [6.61, 1.49, 34.78], [6.35, 3.29, 33.05], [6.61, 1.49, 31.35], [6.31, 3.28, 29.56], [6.51, 1.56, 27.77], [6.59, 3.42, 25.9], [8.39, 1.85, 36.45], [8.64, 0.05, 34.78], [8.39, 1.85, 33.05], [8.65, 0.05, 31.35], [8.36, 1.88, 29.6], [8.64, 0.03, 28.02], [8.48, 1.82, 26.4], [0.75, 4.01, 36.45], [1.0, 2.21, 34.78], [0.75, 4.01, 33.05], [1.01, 2.21, 31.35], [0.77, 4.01, 29.62], [1.07, 2.24, 27.97], [0.7, 3.99, 26.28], [2.79, 2.57, 36.45], [3.04, 0.77, 34.78], [2.79, 2.57, 33.05], [3.04, 0.77, 31.35], [2.85, 2.61, 29.59], [3.13, 0.9, 27.79], [2.5, 2.4, 25.92], [4.82, 1.13, 36.45], [2.02, 7.97, 34.78], [4.83, 1.13, 33.05], [2.03, 7.97, 31.35], [4.84, 1.2, 29.6], [2.01, 8.04, 27.95], [4.79, 0.83, 25.86], [3.81, 8.33, 36.45], [4.06, 6.53, 34.78], [3.81, 8.33, 33.05], [4.06, 6.53, 31.35], [3.79, 8.35, 29.61], [4.08, 6.45, 27.94], [3.84, 8.24, 26.37], [5.84, 6.89, 36.45], [6.1, 5.09, 34.78], [5.84, 6.89, 33.05], [6.1, 5.09, 31.35], [5.83, 6.84, 29.63], [6.07, 5.03, 27.73], [5.9, 6.98, 26.28], [1.26, 0.41, 36.45], [-1.54, 7.25, 34.78], [1.26, 0.41, 33.05], [-1.54, 7.25, 31.35], [1.3, 0.42, 29.61], [-1.55, 7.18, 27.95], [1.22, 0.34, 26.33], [0.24, 7.61, 36.45], [0.49, 5.81, 34.78], [0.24, 7.61, 33.05], [0.5, 5.81, 31.35], [0.25, 7.64, 29.6], [0.47, 5.77, 27.94], [0.19, 7.61, 26.28], [2.28, 6.17, 36.45], [2.53, 4.37, 34.78], [2.28, 6.17, 33.05], [2.53, 4.37, 31.35], [2.28, 6.15, 29.61], [2.59, 4.33, 27.78], [2.22, 6.27, 26.37], [-1.29, 5.45, 36.45], [-1.03, 3.65, 34.78], [-1.29, 5.45, 33.05], [-1.03, 3.65, 31.35], [-1.32, 5.42, 29.64], [-1.07, 3.7, 27.89], [-1.17, 5.52, 26.01]], "largest_force_eV_per_A": 0.057}, "notes_on_the_results": {"known_limit": "Against measurements of liquid metals on crystals with a gap, this method's works of separation did worse than predicting no change. They are those of ideal, clean faces, and can be many times the measured ones, above all on diamond, SiC and nitrides. "}, "run_times": ["structure search with the learned potential PET-MAD and D3 (184 atoms): 433 s on 16 vCPUs (AMD EPYC).", "r²SCAN+rVV10 potentials and edges of a bulk crystal in our DFT code (40 atoms): 9 s on 16 vCPUs (AMD EPYC).", "HSE06 band edges of a bulk crystal in our DFT code (40 atoms): 12 s on 60 vCPUs (AMD EPYC).", "r²SCAN+rVV10 relaxation of a slab in our DFT code, 5 runs (84 to 184 atoms): 69 to 1,466 s each on 16 vCPUs (AMD EPYC).", "r²SCAN+rVV10 single point of a slab in our DFT code, 2 runs (184 atoms): 420 to 693 s each on 60 vCPUs (AMD EPYC, Intel Xeon).", "r²SCAN+rVV10 single point of a slab in our DFT code, 3 runs (84 to 100 atoms): 79 to 149 s each on 16 vCPUs (AMD EPYC, Intel Xeon)."]}